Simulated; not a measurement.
{"property": "nucleation of a metal on a surface: a small cluster, flat against heaped", "metal": "In", "atoms": 4, "substrate": "Si(111), with one H on each top Si atom", "series": ["In clusters on Si(111), with one H on each top Si atom, by the number of atoms", "Clusters of 4 atoms on Si(111), with one H on each top Si atom, by the metal", "Clusters of 4 In atoms, by the substrate"], "slab": "The slab was cut from the bulk crystal, with 3 bilayers and an H-capped back. The lowest bilayer and its H are held. Its cell has 72 atoms.", "method": "Plane-wave PAW DFT, with a dipole correction, a 2×2 k-mesh and 0.03 eV of Gaussian smearing, from which the energies are extrapolated to none. r²SCAN+rVV10 (cutoff 510 eV) chose the structures. PBEsol (510 eV) and rev-vdW-DF2 (510 eV) relaxed those again wherever they give a value, with no wider search. All are on r²SCAN+rVV10's lattice. HSE06+D3(BJ) (510 eV) gives single points on r²SCAN+rVV10's structures. In the DFT code each final energy had a search for lower electronic states with collinear spins, which doesn't try every magnetic order. There is no spin–orbit, zero-point or thermal term, and no vibrations were calculated. The free atom is in each method's lowest state, which needn't be the real atom's.", "search": "The learned potentials PET-MAD-S v1.6.0 and PET-OMat-S v1.0.0 (with D3) and a third one relaxed 450 random, grown and altered starts, and any that split or came within 4.3 Å of its periodic image was dropped. r²SCAN+rVV10 at 450 eV on a 1×1 k-mesh shifted off Γ began to relax 21 of their low structures, and went on with 9, of which 4 had the full settings. A potential also chose some of the relaxations' steps, but every structure here ends on DFT's own forces (at most 0.06 eV/Å, or 0.08 in the other relaxed methods).", "definitions": "A cluster is heaped if an atom sits on top of others, or stands over 1.2 Å above one and clearly further from the slab, so an upright one counts. Any other is called flat, and can be tilted, puckered or even three-dimensional. Either may be a saddle. One under which a bond of the slab has parted counts apart, as reacted. Reactions, alloying and defects weren't searched for. But for their difference, the energies are of the lower of flat and heaped, and a positive binding is a gain.", "known_errors": "This method missed our own marks against measurements. In r²SCAN+rVV10, dimers' binding on metals had a median error of 47% (0.09 eV; always guessing the measured median gives 34%), too strong in 6 of 14, with the right sign in 10 of 11 changes over 0.1 eV. Lone atoms' binding, nearly all on metals, had a median error of 26% (0.53 eV; always guessing the measured median gives 15%), too strong in 21 of 26, with the right sign in 48 of 62 changes over 0.1 eV. Whether the flat cluster of six is the lower gave the observed wetting in 50 of 59 pairs, and wrongly said 'wets' in 9 and 'does not wet' in 0, while guessing that metals alone are wetted gets 50. No nitride, silica or passivated face was among these. A search of twice the effort from another seed, on 25 random pairs of this sort, ended over 0.1 eV lower for 8 of 129 structures and as much higher for 1 (by at most 1.2 eV, or 11% of that one's binding against free atoms). It found 6 forms that the first hadn't, and missed 3. With a denser mesh (and a metal one layer thicker) or a wider sheet, the binding per atom of 12 clusters of four against free atoms moved by at most 0.09 eV (2%). Heaped less flat moved by at most 0.11 eV (10% of its mean size), but for one case whose new search missed the lowest heap, by 2.0 eV.", "doubts": ["Some of these results are doubtful; see the notes after them."], "energies_eV": {"heaped less flat, for the whole cluster (positive if flat is lower)": {"r²SCAN+rVV10": 0.25, "PBEsol": 0.09, "rev-vdW-DF2": 0.34, "HSE06+D3(BJ)": 0.25}, "binding per atom, against lone adatoms": {"r²SCAN+rVV10": 0.74, "PBEsol": 0.51, "rev-vdW-DF2": 0.66, "HSE06+D3(BJ)": 0.58}, "binding of the last atom, against a lone adatom": {"r²SCAN+rVV10": 1.51, "PBEsol": 1.01, "rev-vdW-DF2": 1.4}, "binding per atom, against free atoms": {"r²SCAN+rVV10": 1.5, "PBEsol": 1.6, "rev-vdW-DF2": 1.45, "HSE06+D3(BJ)": 1.55}, "binding against two clusters, of 2 and 2 atoms": {"r²SCAN+rVV10": 1.85, "PBEsol": 1.52, "rev-vdW-DF2": 1.79, "HSE06+D3(BJ)": 1.48}}, "agreement_on_the_sign": {"heaped less flat, for the whole cluster (positive if flat is lower)": "all 4 methods agree", "binding per atom, against lone adatoms": "all 4 methods agree"}, "reacted_over_the_lowest_intact_in_r²SCAN+rVV10_eV": -0.39, "structures_in_r²SCAN+rVV10": {"surface_cell_ang": [[11.53, 0.0], [-5.77, 9.99]], "flat": {"shape": "planar", "raised_atoms": 0, "distances_between_neighbours_ang": [2.95, 2.96, 2.99, 3.0], "each_atom's_nearest_in_the_slab_ang": ["H 2.19", "H 2.56, H 2.76", "H 2.28", "H 2.20"], "heights_over_the_clean_slab's_highest_atom_but_H_ang": [3.25, 3.4, 3.61, 3.52], "largest_move_of_a_slab_atom_but_H_ang": 0.06, "bader_charge_e": 0.36, "atoms'_Hirshfeld_moments_muB": [0.0, 0.0, 0.0, 0.0], "moment_of_the_cell_muB": 0.0, "highest_filled_and_lowest_empty_level_on_the_mesh_from_the_vacuum_eV": [-4.03, -3.73], "binding_within_the_cluster_lifted_off_and_frozen_eV": 5.12, "binding_of_that_frozen_cluster_to_the_slab_eV": 0.87, "distance_to_its_periodic_image_ang": 7.4, "atoms_from_its_middle_ang": ["In 1.04 -1.81 -0.20", "In 1.82 1.04 -0.05", "In -1.02 1.82 0.17", "In -1.84 -1.05 0.08"], "nearest_slab_atoms_ang": ["H 1.26 -0.55 -1.98", "H -2.56 -0.75 -1.98", "H -0.57 2.49 -1.96", "H 3.22 2.46 -1.95", "H -0.62 -4.20 -1.93"]}, "heaped": {"shape": "three-dimensional", "raised_atoms": 1, "distances_between_neighbours_ang": [2.92, 2.92, 3.08, 3.29, 3.53, 3.53], "each_atom's_nearest_in_the_slab_ang": ["H 2.55, H 2.71", "H 2.47, H 2.48", "H 4.18", "H 2.56, H 2.71"], "heights_over_the_clean_slab's_highest_atom_but_H_ang": [3.1, 2.44, 5.05, 3.1], "largest_move_of_a_slab_atom_but_H_ang": 0.11, "bader_charge_e": 0.5, "atoms'_Hirshfeld_moments_muB": [0.5, 0.2, 0.5, 0.5], "moment_of_the_cell_muB": 2.0, "highest_filled_and_lowest_empty_level_on_the_mesh_from_the_vacuum_eV": [-4.2, -3.67], "binding_within_the_cluster_lifted_off_and_frozen_eV": 4.73, "binding_of_that_frozen_cluster_to_the_slab_eV": 1.02, "distance_to_its_periodic_image_ang": 8.1, "atoms_from_its_middle_ang": ["In 1.64 1.12 -0.32", "In 0.01 -1.93 -0.99", "In 0.00 -0.31 1.63", "In -1.65 1.12 -0.32"], "nearest_slab_atoms_ang": ["H 2.12 -1.03 -1.90", "H -2.11 -1.04 -1.90", "H 0.00 2.26 -1.91", "H -3.97 2.15 -1.97", "H 3.97 2.14 -1.97", "H 0.00 -4.84 -1.94", "Si 1.95 -1.22 -3.41", "Si -1.94 -1.22 -3.41"]}, "reacted": {"shape": "planar", "distances_between_neighbours_ang": [2.99, 3.03, 3.16, 3.36], "each_atom's_nearest_in_the_slab_ang": ["H 1.92, Si 2.64", "H 2.41, H 2.61", "H 2.46, H 2.54", "H 2.05"], "heights_over_the_clean_slab's_highest_atom_but_H_ang": [2.72, 3.06, 3.06, 3.42], "slab_bonds_parted": {"H–Si": 1}, "largest_move_of_a_slab_atom_but_H_ang": 0.14, "bader_charge_e": 1.03, "atoms'_Hirshfeld_moments_muB": [0.0, 0.0, 0.0, 0.0], "moment_of_the_cell_muB": 0.0, "highest_filled_and_lowest_empty_level_on_the_mesh_from_the_vacuum_eV": [-3.85, -3.37], "distance_to_its_periodic_image_ang": 5.9, "atoms_from_its_middle_ang": ["In 0.57 0.06 -0.35", "In 3.29 -1.16 0.00", "In -2.36 -1.06 -0.01", "In -1.49 2.16 0.36"], "nearest_slab_atoms_ang": ["H 0.54 1.88 0.28", "H 2.41 -2.75 -1.59", "H -1.38 -2.69 -1.58", "H -3.36 0.66 -1.58", "H 4.35 0.65 -1.57", "H -1.42 3.94 -1.58", "Si 0.50 0.63 -2.92"]}}, "states_in_HSE06+D3(BJ)": {"flat": {"moment_of_the_cell_muB": 0.0, "highest_filled_and_lowest_empty_level_on_the_mesh_from_the_vacuum_eV": [-4.02, -3.56]}, "heaped": {"moment_of_the_cell_muB": 2.0, "highest_filled_and_lowest_empty_level_on_the_mesh_from_the_vacuum_eV": [-4.19, -3.49]}, "clean slab": {"band_edges_from_the_vacuum_on_a_3x3_mesh_through_Gamma_eV": [-5.15, -3.44]}, "D3's_part_of_heaped_less_flat_which_can_jump_with_coordination_eV": 0.03}, "lone_adatom": {"binding_against_the_free_atom_eV": {"r²SCAN+rVV10": 0.76, "PBEsol": 1.09, "rev-vdW-DF2": 0.79, "HSE06+D3(BJ)": 0.97}, "in_r²SCAN+rVV10": {"each_atom's_nearest_in_the_slab_ang": ["H 2.55, H 2.55, H 2.56"], "heights_over_the_clean_slab's_highest_atom_but_H_ang": [2.26], "largest_move_of_a_slab_atom_but_H_ang": 0.06, "bader_charge_e": 0.49, "atoms'_Hirshfeld_moments_muB": [0.3], "moment_of_the_cell_muB": 1.0, "highest_filled_and_lowest_empty_level_on_the_mesh_from_the_vacuum_eV": [-3.39, -3.23]}}, "free_atom's_unpaired_electrons": {"r²SCAN+rVV10": 1.0, "PBEsol": 1.0, "rev-vdW-DF2": 1.0, "HSE06+D3(BJ)": 1.0}, "clean_slab_in_r²SCAN+rVV10": {"band_edges_from_the_vacuum_on_a_3x3_mesh_through_Gamma_eV": [-4.92, -3.63]}, "other_runs": "Those of the lone adatom, the clean slab and the other references are in this pair's record of two atoms, and each smaller cluster's in its own.", "notes_on_the_results": {"doubts": ["With 4 In a learned potential gave a lower structure that came too near its periodic image, such as an endless chain, so a larger cell may hold a lower and longer shape.", "With 2, 3 and 4 In a reacted structure lies lower in r²SCAN+rVV10, so the intact ones that the energies use are only metastable.", "The program questioned the state or energy of the lone adatom in HSE06+D3(BJ) (dispersion_reference_change) and the heaped cluster in HSE06+D3(BJ) (dispersion_reference_change)."]}, "run_times": ["relaxations with a learned potential, and not DFT, 5 runs (76 atoms): 1 to 6 s each on one shared H100.", "search for a cluster's structures on the learned potential PET-MAD-S v1.6.0 (76 atoms): 405 s on 8 vCPUs (AMD EPYC).", "search for a cluster's structures on the learned potential PET-OMat-S v1.0.0 (76 atoms): 361 s on 8 vCPUs (AMD EPYC).", "r²SCAN+rVV10 points of a first look at a cluster, in the DFT code, 8 runs (76 atoms): 57 to 356 s each on 8 vCPUs (AMD EPYC, AMD EPYC 9755, Intel Xeon).", "r²SCAN+rVV10 points of a first look at a cluster (first steps chosen on PET-MAD-S v1.6.0, corrected to them), in the DFT code, 6 runs (76 atoms): 111 to 175 s each on 8 vCPUs (AMD EPYC, AMD EPYC 9755, Intel Xeon).", "r²SCAN+rVV10 points of a first look at a cluster (first steps chosen on PET-OMat-S v1.0.0, corrected to them), in the DFT code, 7 runs (76 atoms): 124 to 314 s each on 8 vCPUs (AMD EPYC, AMD EPYC 9755, Intel Xeon).", "r²SCAN+rVV10 points that relax a cluster (first steps chosen on PET-OMat-S v1.0.0, corrected to them), in the DFT code, 4 runs (76 atoms): 92 to 290 s each on 8 vCPUs (AMD EPYC 9755, Intel Xeon).", "r²SCAN+rVV10 points that relax a cluster, in the DFT code, 4 runs (76 atoms): 21 to 1,522 s each on 8 vCPUs (AMD EPYC 9755, Intel Xeon).", "r²SCAN+rVV10 points that relax a cluster (first steps chosen on PET-MAD-S v1.6.0, corrected to them), in the DFT code (76 atoms): 186 s on 8 vCPUs (Intel Xeon).", "r²SCAN+rVV10 points that relax a cluster, with the search for lower states (first steps chosen on PET-OMat-S v1.0.0, corrected to them), in the DFT code (76 atoms): 169 s on 16 vCPUs (AMD EPYC).", "r²SCAN+rVV10 points that relax a cluster, with the search for lower states, in the DFT code, 2 runs (76 atoms): 217 to 265 s each on 16 vCPUs (Intel Xeon, Intel Xeon 6975P-C).", "r²SCAN+rVV10 points that relax a cluster, with the search for lower states (first steps chosen on PET-MAD-S v1.6.0, corrected to them), in the DFT code (76 atoms): 349 s on 16 vCPUs (AMD EPYC).", "PBEsol points that relax a cluster, with the search for lower states, in the DFT code (76 atoms): 155 s on 16 vCPUs (AMD EPYC 9755).", "rev-vdW-DF2 points that relax a cluster, with the search for lower states, in the DFT code (76 atoms): 119 s on 16 vCPUs (AMD EPYC).", "HSE06+D3(BJ) single point of a cluster on its slab, with the search for lower states, in the DFT code, 2 runs (76 atoms): 942 to 1,607 s each on 32 vCPUs (AMD EPYC 9755).", "r²SCAN+rVV10 single points of a cluster lifted off its slab, with the search for lower states, in the DFT code, 2 runs (4 atoms): 157 to 491 s each on 8 vCPUs (AMD EPYC 9755, Intel Xeon).", "PBEsol points that relax a cluster, with the search for lower states (first steps chosen on PET-MAD-S v1.6.0, corrected to them), in the DFT code (76 atoms): 226 s on 16 vCPUs (Intel Xeon).", "rev-vdW-DF2 points that relax a cluster, with the search for lower states (first steps chosen on PET-MAD-S v1.6.0, corrected to them), in the DFT code (76 atoms): 321 s on 16 vCPUs (Intel Xeon 6975P-C)."]}